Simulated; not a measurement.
{"series": "W in conducting nitrides, between the sites", "what_changes": "the host", "about": "These values are gathered from the members' own records, and the series may have further members that aren't given here. A pair of members is compared in the methods that have both. The methods disagree on it if two put it in opposite orders, each by more than any stated margin, and it's otherwise too close to tell if one is within that margin. Signs are counted likewise. A percentage is null where the mean size is within the margin. Agreement between methods doesn't show that they're right.", "quantities": [{"quantity": "the solution energy from the guest's element, in eV", "methods_and_checks": ["Calculated in the DFT code at 0 K, at r²SCAN's structures, which began from a learned potential's search. The other methods are single points. These solution energies haven't been checked against measurements."], "members": [{"member": "TiN", "r²SCAN": 11.76, "PBEsol": 11.59, "RPBE": 10.87, "optB86b-vdW": 11.34}, {"member": "Ti₂AlN", "note": "Its own record lists a doubt.", "r²SCAN": 3.78, "PBEsol": 3.89, "RPBE": 3.67, "optB86b-vdW": 3.71}, {"member": "Ti₂N", "note": "In its lowest form the guest has taken a host atom's site, and pushed that atom out.", "r²SCAN": 6.5, "PBEsol": 6.04, "RPBE": 6.31, "optB86b-vdW": 5.91}, {"member": "ordered TiAlN₂", "note": "In its lowest form the guest has taken a host atom's site, and pushed that atom out.", "r²SCAN": 10.84, "PBEsol": 10.07, "RPBE": 9.83, "optB86b-vdW": 10.02}, {"member": "ordered Ti₂CN", "note": "In its lowest form the guest has taken a host atom's site, and pushed that atom out.", "r²SCAN": 10.73, "PBEsol": 10.33, "RPBE": 9.95, "optB86b-vdW": 10.24}, {"member": "V₂N", "note": "In its lowest form the guest has taken a host atom's site, and pushed that atom out.", "r²SCAN": 6.47, "PBEsol": 6.38, "RPBE": 6.27, "optB86b-vdW": 6.12}, {"member": "hexagonal VN", "note": "In its lowest form the guest has taken a host atom's site, and pushed that atom out.", "r²SCAN": 10.79, "PBEsol": 10.7, "RPBE": 10.1, "optB86b-vdW": 10.41}, {"member": "ZrN", "r²SCAN": 10.73, "PBEsol": 10.77, "RPBE": 10.26, "optB86b-vdW": 10.61}, {"member": "Nb₂N", "r²SCAN": 6.6, "PBEsol": 6.69, "RPBE": 6.46, "optB86b-vdW": 6.46}, {"member": "Nb₄N₃", "r²SCAN": 8.05, "PBEsol": 7.85, "RPBE": 7.63, "optB86b-vdW": 7.7}, {"member": "hexagonal NbN", "r²SCAN": 12.5, "PBEsol": 12.36, "RPBE": 11.47, "optB86b-vdW": 12.25}, {"member": "orthorhombic MoN", "note": "In its lowest form the guest has taken a host atom's site, and pushed that atom out. Its own record lists a doubt.", "r²SCAN": 8.81, "PBEsol": 8.85, "RPBE": 8.21, "optB86b-vdW": 8.61}, {"member": "tetragonal Mo₂N", "note": "In its lowest form the guest has taken a host atom's site, and pushed that atom out. Its own record lists a doubt.", "r²SCAN": 6.97, "PBEsol": 6.98, "RPBE": 6.5, "optB86b-vdW": 6.72}, {"member": "HfN", "r²SCAN": 11.55, "PBEsol": 11.69, "RPBE": 10.99, "optB86b-vdW": 11.42}, {"member": "Ta₂N", "r²SCAN": 7.93, "PBEsol": 7.92, "RPBE": 7.68, "optB86b-vdW": 7.66}, {"member": "Ta₄N₅", "r²SCAN": 2.94, "PBEsol": 2.33, "RPBE": 2.99, "optB86b-vdW": 2.44}, {"member": "Ta₅N₆", "note": "Its own record lists a doubt.", "r²SCAN": 3.55, "PBEsol": 3.23, "RPBE": 3.73, "optB86b-vdW": 3.24}, {"member": "ordered Ta₄N₃", "note": "Its own record lists a doubt.", "r²SCAN": 9.23, "PBEsol": 8.99, "RPBE": 8.73, "optB86b-vdW": 8.8}, {"member": "ordered TiTaN₂", "r²SCAN": 9.06, "PBEsol": 9.85, "RPBE": 8.98, "optB86b-vdW": 9.42}, {"member": "ε-TaN", "note": "Its own record lists a doubt.", "r²SCAN": 10.5, "PBEsol": 10.2, "RPBE": 9.81, "optB86b-vdW": 9.97}, {"member": "θ-TaN", "r²SCAN": 14.63, "PBEsol": 14.2, "RPBE": 13.49, "optB86b-vdW": 14.07}], "agreement": {"margin": 0.05, "all methods": {"on_each_member's_sign": {"agree": 21, "disagree": 0}, "on_each_pair's_order": {"agree": 198, "disagree": 8, "too_close_to_tell": 4}}, "PBEsol against r²SCAN": {"on_each_member's_sign": {"agree": 21, "disagree": 0}, "on_each_pair's_order": {"agree": 200, "disagree": 7, "too_close_to_tell": 3}, "mean_difference": -0.143, "mean_absolute_difference_as_percent_of_the_mean_size": 3.0, "mean_absolute_difference_in_changes_between_members_as_percent_of_their_mean_size": 10.0}, "RPBE against r²SCAN": {"on_each_member's_sign": {"agree": 21, "disagree": 0}, "on_each_pair's_order": {"agree": 198, "disagree": 6, "too_close_to_tell": 6}, "mean_difference": -0.476, "mean_absolute_difference_as_percent_of_the_mean_size": 5.7, "mean_absolute_difference_in_changes_between_members_as_percent_of_their_mean_size": 12.2}, "optB86b-vdW against r²SCAN": {"on_each_member's_sign": {"agree": 21, "disagree": 0}, "on_each_pair's_order": {"agree": 200, "disagree": 5, "too_close_to_tell": 5}, "mean_difference": -0.324, "mean_absolute_difference_as_percent_of_the_mean_size": 4.1, "mean_absolute_difference_in_changes_between_members_as_percent_of_their_mean_size": 7.5}}}, {"quantity": "the migration barrier as an interstitial, along the easiest direction, in eV", "methods_and_checks": ["Calculated in the DFT code at 0 K, at r²SCAN's structures, which began from a learned potential's search. The other methods are single points. Interstitials' barriers in compounds haven't been checked against measurements."], "members": [{"member": "TiN", "r²SCAN": 1.34, "PBEsol": 1.32, "RPBE": 1.24, "optB86b-vdW": 1.3}, {"member": "Ti₂AlN", "note": "Its own record lists a doubt.", "r²SCAN": 0.37, "PBEsol": 0.36, "RPBE": 0.37, "optB86b-vdW": 0.37}, {"member": "Ti₂N", "note": "In its lowest form the guest has taken a host atom's site, and pushed that atom out.", "r²SCAN": 0.71, "PBEsol": 0.88, "RPBE": 0.59, "optB86b-vdW": 0.75}, {"member": "ordered TiAlN₂", "note": "In its lowest form the guest has taken a host atom's site, and pushed that atom out.", "r²SCAN": 1.99, "PBEsol": 2.3, "RPBE": 1.79, "optB86b-vdW": 2.11}, {"member": "ordered Ti₂CN", "note": "In its lowest form the guest has taken a host atom's site, and pushed that atom out.", "r²SCAN": 1.12, "PBEsol": 1.25, "RPBE": 1.02, "optB86b-vdW": 1.16}, {"member": "V₂N", "note": "In its lowest form the guest has taken a host atom's site, and pushed that atom out. Its own record lists a doubt.", "r²SCAN": 1.99, "PBEsol": 1.95, "RPBE": 1.81, "optB86b-vdW": 1.87}, {"member": "ZrN", "r²SCAN": 1.71, "PBEsol": 1.52, "RPBE": 1.52, "optB86b-vdW": 1.54}, {"member": "Nb₂N", "note": "Its own record lists a doubt.", "r²SCAN": 2.26, "PBEsol": 2.13, "RPBE": 2.1, "optB86b-vdW": 2.1}, {"member": "Nb₄N₃", "note": "Its own record lists a doubt.", "r²SCAN": 2.69, "PBEsol": 2.81, "RPBE": 2.49, "optB86b-vdW": 2.75}, {"member": "hexagonal NbN", "note": "Its own record lists a doubt.", "r²SCAN": 2.28, "PBEsol": 2.2, "RPBE": 2.43, "optB86b-vdW": 2.1}, {"member": "orthorhombic MoN", "note": "In its lowest form the guest has taken a host atom's site, and pushed that atom out. Its own record lists a doubt.", "r²SCAN": 2.43, "PBEsol": 2.56, "RPBE": 2.38, "optB86b-vdW": 2.45}, {"member": "tetragonal Mo₂N", "note": "In its lowest form the guest has taken a host atom's site, and pushed that atom out. Its own record lists a doubt.", "r²SCAN": 0.74, "PBEsol": 0.79, "RPBE": 0.71, "optB86b-vdW": 0.74}, {"member": "HfN", "r²SCAN": 1.83, "PBEsol": 1.8, "RPBE": 1.66, "optB86b-vdW": 1.73}, {"member": "Ta₂N", "r²SCAN": 2.14, "PBEsol": 2.01, "RPBE": 1.95, "optB86b-vdW": 1.98}, {"member": "Ta₄N₅", "r²SCAN": 4.72, "PBEsol": 5.27, "RPBE": 4.6, "optB86b-vdW": 5.02}, {"member": "Ta₅N₆", "note": "Its own record lists a doubt.", "r²SCAN": 3.99, "PBEsol": 4.24, "RPBE": 3.72, "optB86b-vdW": 4.04}, {"member": "ordered Ta₄N₃", "note": "Its own record lists a doubt.", "r²SCAN": 2.45, "PBEsol": 2.58, "RPBE": 2.24, "optB86b-vdW": 2.49}, {"member": "ordered TiTaN₂", "r²SCAN": 1.59, "PBEsol": 1.3, "RPBE": 1.28, "optB86b-vdW": 1.31}, {"member": "ε-TaN", "note": "Its own record lists a doubt.", "r²SCAN": 2.19, "PBEsol": 2.13, "RPBE": 2.12, "optB86b-vdW": 2.11}, {"member": "θ-TaN", "r²SCAN": 1.91, "PBEsol": 2.01, "RPBE": 1.87, "optB86b-vdW": 1.82}], "agreement": {"margin": 0.05, "all methods": {"on_each_member's_sign": {"agree": 20, "disagree": 0}, "on_each_pair's_order": {"agree": 172, "disagree": 8, "too_close_to_tell": 10}}, "PBEsol against r²SCAN": {"on_each_member's_sign": {"agree": 20, "disagree": 0}, "on_each_pair's_order": {"agree": 176, "disagree": 5, "too_close_to_tell": 9}, "mean_difference": 0.048, "mean_absolute_difference_as_percent_of_the_mean_size": 7.2, "mean_absolute_difference_in_changes_between_members_as_percent_of_their_mean_size": 19.3}, "RPBE against r²SCAN": {"on_each_member's_sign": {"agree": 20, "disagree": 0}, "on_each_pair's_order": {"agree": 179, "disagree": 3, "too_close_to_tell": 8}, "mean_difference": -0.128, "mean_absolute_difference_as_percent_of_the_mean_size": 7.1, "mean_absolute_difference_in_changes_between_members_as_percent_of_their_mean_size": 10.5}, "optB86b-vdW against r²SCAN": {"on_each_member's_sign": {"agree": 20, "disagree": 0}, "on_each_pair's_order": {"agree": 177, "disagree": 1, "too_close_to_tell": 12}, "mean_difference": -0.0355, "mean_absolute_difference_as_percent_of_the_mean_size": 5.1, "mean_absolute_difference_in_changes_between_members_as_percent_of_their_mean_size": 13.2}}}]}